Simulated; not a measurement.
{"film": "amorphous Ga–Sn oxide (Ga:Sn = 1:1)", "defect": "an oxygen vacancy", "series": "Oxygen vacancies in amorphous Ga–Sn oxide (Ga:Sn = 1:1), from site to site", "method": "Plane-wave PAW DFT in our DFT code, at the one k-point (¼, ¼, ¼) and at the film's own fixed lattice. r²SCAN found the structures, with the middle of a smooth cutoff at 330 eV in the searches and then at 540 eV. HSE06, DD-PBE0 and HISS are single points at those structures, at 510 eV. DD-PBE0 has 1/ε∞ = 0.279 of exact exchange, by the film's calculated ε∞, and HISS is a double range-separated hybrid. An even number of electrons was relaxed without spin, and then tested for a lower magnetic state in r²SCAN, but in the hybrids only at saddles with a narrow gap. \"HSE06, relaxed\" is no single point, but has each structure converged again in HSE06. At each charge DFT relaxed starting structures about the site, and for a full shell that stayed there a learned potential proposed more. The lowest form at the site was taken, which needn't be the lowest in the cell. Where hops were searched, it then settled, step by step, into any lower minimum that it reaches with its electrons kept, either over less than 0.2 eV or, if that minimum is no hop away, by a way no higher than its lowest hop. Values are for the settled form unless they say otherwise. A vacancy lies at that O site of the perfect film which is left over when all O are matched to those by the least movement, so it can move while trapped electrons stay on some of the same metals. An ionised one often settles at another site, and its main level then includes that move. Annealing, which wasn't done, would let an ionised one find lower sites and the glass close up further about it, and so raise its levels. Where no other start held two electrons, some moved metals or an O by 1 to 3 Å to make room for them, and how fast such a form arises is unknown. A hop moves an O or H by over 1.5 Å to another site, or changes what an H is bonded to. It keeps any trapped electrons at every minimum and saddle on its way, and in r²SCAN has a barrier back of at least 0.15 eV. Its barrier is r²SCAN's highest saddle over the start, with no zero-point energy or correction for images. Where it has several, those within 0.1 eV of that one were tested too, and some lower ones, as where its prefactor is large. Its rate adds the waiting time over any of them that lengthens the wait by a quarter or more in some method. An untested one may still be the slowest. A rate is along that one way, and counts no time in any minimum but the start. A hop's end may fall further. A single hop may be undone, so these aren't the activation energies of diffusion. Climbing-image nudged elastic bands (NEBs) ran towards the likeliest neighbouring minima. A saddle was sought at each hump, and any that converged was relaxed down both sides, until saddles, or NEBs with no hump, joined the two ends, or a few rounds had run. The lowest hops found are given, with each sort of end in turn. Rates are from harmonic transition-state theory with quantum modes and no thermal expansion, times Skodje and Truhlar's tunnelling factor for a parabolic barrier. A prefactor is one saddle's rate divided by exp(−barrier/kT), so it includes the zero-point energy, which the barrier leaves out. Every method's rate has r²SCAN's prefactor, in which any other mode within 15 cm⁻¹ of zero counts as 15. The modes are the whole cell's, at the lower cutoff. Structures and charges are r²SCAN's. A metal counts as bonded to O and to H within 2.35 and 2.2 Å for Ga and 2.6 and 2.35 Å for Sn. A bond to O is broken or made if it passes that by 0.15 Å on both sides. Coordinates are in Å from the O, the vacant site, the H or the middle of two H.", "film's_making": "The film is modelled by 6 cubic and periodic cells of 154 atoms, with no surface and no hydrogen of their own. They're fully oxidised (Ga at +3, Sn at +4), so no cation dopes them, and they have no carriers. A learned potential cooled each from a melt, at 30 K/ps from 1,900 to 700 K, at no pressure. Its cations began mixed at random, and cells so small can't show whether they would separate. r²SCAN relaxed the cells to zero pressure, though a cube keeps a shear stress, mostly of 1 to 2 GPa, and aged them: it put a vacancy (neutral, and +2) or a proton at each O, or a hydride beside each metal atom, relaxed, undid that and relaxed again, and kept forms that were over 0.04 eV lower with no O–O or metal–metal bond. A wider search can still find lower ones. A sputtered or ALD film isn't made so, and its structure may differ.", "known_errors": "A random sample of defects was repeated, across some tens of amorphous oxides of In or Sn with various other cations. At the same structures, 55 r²SCAN barriers differed in VASP by 0.04 eV (root mean square; 5% of their mean). Against the RPA at the same structures, 227 barriers differed by 14% of their mean in r²SCAN, 8% in HSE06, 7% in DD-PBE0 and 18% in HISS (root mean squares). On average r²SCAN's were 7% lower, and HISS's 7% higher. The following tests are of the same methods in amorphous In–Ga–Zn oxides, and not in this film. At 34 sites r²SCAN's search was repeated with twice the effort and another seed. Of their 50 lowest barriers, 37 stayed within 0.05 eV. The rest moved by a median of 24%, and three several-fold, mostly as the defect began in another form. At the full cutoff and with opposite finite differences, 12 hops' r²SCAN prefactors moved by 0.08 of a decade (root mean square; 20%), but the harmonic approximation itself wasn't tested. Converged again in cells eight times as large, in r²SCAN at the lower cutoff, 61 barriers moved by 0.10 eV (root mean square; 12% of their mean), and most where the defect rearranges the film widely. Nine more had saddles whose filled level lay over r²SCAN's conduction edge or within 0.3 eV of it, and at least four of those ionised. Even with their electrons kept at the defect, the nine fell by 25% on average (17% in HSE06 at those structures), and two by over 75%. ", "lab_check": "Nothing that this method gives for defects in this film has been checked against measurements. Against six measured amorphous oxides with Sn or Mg, HSE06's gaps were on average 31% too narrow, and HISS's and DD-PBE0's 12 and 15% off (root mean squares). What follows is of the same method in oxides of In, Ga and Zn alone. We found no measured barrier or rate that is known to be this defect's, so these values are unchecked. Models of films' anneals and transistors' drift that were built on like calculations have missed their tests against measurements.", "cell": {"atoms": "Ga28 Sn28 O98", "side_Å": 12.39, "film's_density_g/cm³": 5.95}, "site": "cell 6, site 150 (Ga2Sn), an O that was chosen at random, apart from its cell's others", "charges": [{"charge": "+2", "start": {"vacant_O_site_in_the_perfect_film": {"its_metals_(and_how_many_O_each_has)": "Ga at 1.88 Å (5 O), Ga at 1.90 Å (5 O), Sn at 2.09 Å (6 O)", "Bader_charge_e": -1.28, "electron's_potential_energy_over_the_mean_at_O_eV": 0.36}}, "search": "14 relaxations at neighbouring places, 23 NEBs and 23 saddles", "hops": [{"hop": "the vacancy moves", "saddles_on_the_way": 1, "film's_change": {"furthest_move": "O by 1.77 Å", "move_over_0.5_Å": "3 O and 1 Ga", "bonds_broken": "4 Ga–O and 1 Sn–O", "bonds_made": "3 Ga–O and 1 Sn–O"}, "saddle": {"its_unstable_mode_moves_most": "O", "moving_O's_metals": "Ga at 1.85 Å (4 O), Ga at 2.14 Å (5 O)", "atoms_within_3.5_Å_of_the_moving_O_xyz": "O 0.00 0.00 0.00; Ga -0.08 0.63 1.73; Ga 0.99 1.37 -1.31; Ga 1.53 -1.50 -1.25; O 0.89 -0.23 -2.41; Sn -0.97 -2.39 0.65; O -0.49 2.48 1.35; O 1.73 0.61 2.21; O 0.31 -1.96 2.11; O 2.59 -1.43 0.28; O 0.45 -2.88 -0.65; O 2.65 1.57 -0.35; O -0.36 2.53 -1.85; Ga 3.01 0.29 0.90; O -2.40 -2.04 -0.93; O -2.98 1.01 1.08; O -1.25 0.28 3.16; Ga -3.39 -0.63 0.15; O -2.59 -1.68 1.57", "imaginary_wavenumber_cm⁻¹": 112}, "end": {"metals_about_the_emptied_site": "Ga3"}, "end_over_the_start_eV": {"r²SCAN": -1.53, "HSE06": -1.64, "DD-PBE0": -1.68, "HISS": -1.91, "HSE06, relaxed": -1.63}, "barrier_eV": {"r²SCAN": 0.21, "HSE06": 0.22, "DD-PBE0": 0.21, "HISS": 0.17, "HSE06, relaxed": 0.21}, "barrier's_range_across_methods": {"eV": 0.06, "percent_of_their_mean": 28}, "zero-point_change_eV": 0.0, "rates": {"100 °C": {"prefactor_THz": 8.5, "log10_of_the_rate_per_second": {"r²SCAN": 10.1, "HSE06": 9.9, "DD-PBE0": 10.0, "HISS": 10.7, "HSE06, relaxed": 10.1}, "range_in_decades": 0.8}, "250 °C": {"prefactor_THz": 9.1, "log10_of_the_rate_per_second": {"r²SCAN": 10.9, "HSE06": 10.8, "DD-PBE0": 10.9, "HISS": 11.4, "HSE06, relaxed": 10.9}, "range_in_decades": 0.5}, "400 °C": {"prefactor_THz": 9.4, "log10_of_the_rate_per_second": {"r²SCAN": 11.4, "HSE06": 11.3, "DD-PBE0": 11.4, "HISS": 11.7, "HSE06, relaxed": 11.4}, "range_in_decades": 0.4}}}, {"hop": "the vacancy moves", "saddles_on_the_way": 1, "film's_change": {"furthest_move": "O by 2.34 Å", "move_over_0.5_Å": "3 O and 1 Sn", "bonds_broken": "2 Ga–O and 1 Sn–O", "bonds_made": "3 Ga–O"}, "saddle": {"its_unstable_mode_moves_most": "O", "moving_O's_metals": "Ga at 1.79 Å (4 O), Sn at 1.91 Å (5 O)", "atoms_within_3.5_Å_of_the_moving_O_xyz": "O 0.00 0.00 0.00; Ga 0.19 1.54 0.90; Sn -0.94 -1.55 -0.59; O 0.70 -1.80 -1.72; O 1.63 1.44 -1.44; O -2.54 -0.92 0.50; O 2.04 1.51 1.18; O -1.02 1.23 2.31; Ga 1.78 -0.30 -2.25; O 2.96 -0.57 -0.68; O -2.30 -1.16 -2.04; O -2.75 1.90 0.15; O -0.17 3.34 0.29; Ga -3.29 0.31 -0.71; Ga 3.19 1.40 -0.33", "imaginary_wavenumber_cm⁻¹": 106}, "end": {"metals_about_the_emptied_site": "GaSn2"}, "end_over_the_start_eV": {"r²SCAN": -0.04, "HSE06": -0.16, "DD-PBE0": -0.2, "HISS": -0.34, "HSE06, relaxed": -0.16}, "barrier_eV": {"r²SCAN": 0.62, "HSE06": 0.47, "DD-PBE0": 0.42, "HISS": 0.23, "HSE06, relaxed": 0.45}, "barrier's_range_across_methods": {"eV": 0.39, "percent_of_their_mean": 89}, "zero-point_change_eV": 0.05, "rates": {"100 °C": {"prefactor_THz": 0.73, "log10_of_the_rate_per_second": {"r²SCAN": 3.5, "HSE06": 5.6, "DD-PBE0": 6.2, "HISS": 8.7, "HSE06, relaxed": 5.8}, "range_in_decades": 5.2}, "250 °C": {"prefactor_THz": 1.1, "log10_of_the_rate_per_second": {"r²SCAN": 6.0, "HSE06": 7.5, "DD-PBE0": 8.0, "HISS": 9.8, "HSE06, relaxed": 7.7}, "range_in_decades": 3.7}, "400 °C": {"prefactor_THz": 1.2, "log10_of_the_rate_per_second": {"r²SCAN": 7.4, "HSE06": 8.6, "DD-PBE0": 9.0, "HISS": 10.4, "HSE06, relaxed": 8.7}, "range_in_decades": 2.9}}}, {"hop": "the vacancy moves", "saddles_on_the_way": 3, "film's_change": {"furthest_move": "O by 2.04 Å", "move_over_0.5_Å": "8 O, 2 Ga and 2 Sn", "bonds_broken": "3 Ga–O and 4 Sn–O", "bonds_made": "7 Ga–O and 3 Sn–O"}, "saddle": {"its_unstable_mode_moves_most": "O", "moving_O's_metals": "Ga at 1.79 Å (4 O), Ga at 1.91 Å (6 O)", "atoms_within_3.5_Å_of_the_moving_O_xyz": "O 0.00 0.00 0.00; Ga -0.73 -0.31 -1.61; Ga 1.70 0.34 0.79; O 0.65 0.28 2.51; Sn 0.65 -2.69 -0.03; O -0.68 -2.38 1.35; O -0.50 -2.26 -1.71; O 1.38 2.49 0.44; O 2.08 -1.74 1.06; Sn -1.28 0.92 2.45; O -1.14 2.13 -1.80; O 2.80 0.33 -1.08; O 0.11 0.15 -3.22; O -2.57 -0.39 -1.98; Sn -0.46 3.30 -0.10", "imaginary_wavenumber_cm⁻¹": 99}, "end": {"metals_about_the_emptied_site": "GaSn2"}, "end_over_the_start_eV": {"r²SCAN": 0.66, "HSE06": 0.6, "DD-PBE0": 0.59, "HISS": 0.58, "HSE06, relaxed": 0.56}, "barrier_eV": {"r²SCAN": 0.88, "HSE06": 0.89, "DD-PBE0": 0.91, "HISS": 1.02, "HSE06, relaxed": 0.87}, "barrier's_range_across_methods": {"eV": 0.15, "percent_of_their_mean": 16}, "zero-point_change_eV": -0.04, "rates": {"100 °C": {"prefactor_THz": 560.0, "log10_of_the_rate_per_second": {"r²SCAN": 2.9, "HSE06": 2.7, "DD-PBE0": 2.5, "HISS": 1.0, "HSE06, relaxed": 3.0}, "range_in_decades": 2.0}, "250 °C": {"prefactor_THz": 550.0, "log10_of_the_rate_per_second": {"r²SCAN": 6.3, "HSE06": 6.2, "DD-PBE0": 6.0, "HISS": 5.0, "HSE06, relaxed": 6.4}, "range_in_decades": 1.4}, "400 °C": {"prefactor_THz": 550.0, "log10_of_the_rate_per_second": {"r²SCAN": 8.2, "HSE06": 8.1, "DD-PBE0": 7.9, "HISS": 7.1, "HSE06, relaxed": 8.2}, "range_in_decades": 1.1}}}]}, {"charge": "0", "start": {"vacant_O_site_in_the_perfect_film": {"its_metals_(and_how_many_O_each_has)": "Ga at 1.88 Å (5 O), Ga at 1.90 Å (5 O), Sn at 2.09 Å (6 O)", "Bader_charge_e": -1.28, "electron's_potential_energy_over_the_mean_at_O_eV": 0.36}, "trapped_electrons": {"of_the_highest_filled_level": "Sn with 4 O has 30% (and gains 0.99 e)"}}, "search": "15 relaxations at neighbouring places, 15 NEBs and 16 saddles", "ionising": "It can give electrons to the conduction band. In r²SCAN the lowest such way found has its top 0.02 eV over the start. That is only an upper bound, and has no rate, since the band lies well over its true edge at this k-point.", "hops": "None with a converged saddle and its electrons trapped all the way was found within about 3.5 eV, which doesn't show that there is none.", "notes": ["The search went on past any minimum in which its electrons stayed on the same two metals, or in the same lone pair of a Sn, Sb or Ge, and counted that as its own site."]}], "note_on_the_runs": "A run of rough relaxations has up to four, with the time of all and the steps of the longest.", "run_times": ["rough r²SCAN relaxations of a search, in our DFT code, 8 runs (153 atoms): 330 to 1,026 s each on 4 vCPUs (AMD EPYC, Intel Xeon).", "rough r²SCAN bands, with their saddles and descents, in our DFT code, 38 runs (153 atoms): 159 to 2,522 s each on 4 vCPUs (AMD EPYC, Intel Xeon).", "r²SCAN saddle search and single point, in our DFT code, 4 runs (153 atoms): 191 to 372 s each on 8 vCPUs (AMD EPYC, Intel Xeon).", "single points in HSE06, DD-PBE0, HISS, with the search for lower states, in our DFT code, 6 runs (153 atoms): 530 to 706 s each on 16 vCPUs (AMD EPYC).", "HSE06 saddle search and single point, in our DFT code, 3 runs (153 atoms): 561 to 2,199 s each on 16 vCPUs (AMD EPYC, Intel Xeon).", "r²SCAN relaxation and single point, in our DFT code, 3 runs (153 atoms): 152 to 339 s each on 8 vCPUs (AMD EPYC, Intel Xeon).", "HSE06 relaxation and single point, in our DFT code, 3 runs (153 atoms): 370 to 465 s each on 16 vCPUs (AMD EPYC, Intel Xeon).", "the whole cell's rough r²SCAN force constants, by finite differences, in our DFT code, 6 runs (153 atoms): 134 to 195 s each on one H100.", "single points in r²SCAN, HSE06, DD-PBE0, HISS, with the search for lower states, in our DFT code, 3 runs (153 atoms): 37 to 77 s each on one H100."]}